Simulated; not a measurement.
{"material": "Fm-3m Ag(111) on R-3c Al₂O₃(01-12)", "family": "metals on semiconductors and insulators", "design": {"substrate": "Al2O3", "film": "Ag", "fit": 1}, "method": "One abrupt interface between two stoichiometric slabs in vacuum, at 0 K, with the film strained to the substrate. Each crystal was relaxed beforehand in r²SCAN+rVV10 in VASP. The learned potential PET-MAD ranked its faces and endings, and with D3 chose the arrangement, and but for a ferromagnet set the film's thinning and inner displacements and each slab's far face, which DFT holds as they are. r²SCAN+rVV10 in our DFT code (PAW, 480 eV, dipole correction) relaxed up to 6 Å on each side of the interface, and the same atoms of each slab alone, for up to three pairs of endings. The values are those of the pair with the highest work of separation less what its two cuts cost in the potential. Band edges are those of the unstrained bulk crystals in HSE06, plus any spin–orbit shift from r²SCAN in VASP, lined up by the atoms' potentials in each slab's middle, and followed to the interface along any field there.", "check_against_measurements": {"summary": "The barriers were compared with published measurements on 249 pairs, whatever face was measured and with a pair's two barriers related by its measured gap, and were 0.45 eV off for electrons and 0.53 for holes (root mean square), with the largest misses on wide gaps. Their differences between two substrates under one metal beat predicting none, though for electrons only narrowly without the gaps of over 5 eV, but those between two metals on one substrate didn't: they were 0.44 eV off against 0.38, though 70% of those measured at 0.2 eV or more had the right sign. The works were compared with those of 62 pairs, mostly from liquid drops on ceramics or glass and then raised by 28% (the median by which the solid metals' calculated surface energies exceed their liquids' measured surface tensions), and were 0.76 J/m² too high on average, most of all on nitrides, SiC and diamond, and their differences were worse than predicting none (1.04 against 0.54 J/m²). The dipole is unchecked. Where two metals' barriers were calculated to differ by 0.65 eV or more, the measured difference was typically a third of that, so a ranking of metals is the calculation's, and may not hold in real contacts. The 25 electron barriers that were calculated at 0.6 eV or less, with 1.5 eV or more for holes, were 0.5 eV too low on average. About a fifth of the library was added after this comparison: most of its magnets, ordered alloys and semimetals, every crystal of over 24 atoms, and those with Pr, Nd or a noble gas. Eleven electron barriers with those metals, seven of them Cr's, were then 0.77 eV off, or 0.43 without Cr on BN, which was 2.2 eV too low. Three more were stopped unfinished.", "properties": {"electron barrier": {"bar": "missed, with an error in a change of substrate of 0.63 eV, against a bar of 0.40 and 1.31 for predicting no change", "least_change_taken_as_resolved": "0.65 eV"}, "hole barrier": {"bar": "missed, with an error in a change of substrate of 0.80 eV, against a bar of 0.40 and 1.71 for predicting no change", "least_change_taken_as_resolved": "0.8 eV"}}, "failed": {"a barrier's change between two metals on one substrate": "an error of 0.44 eV, against a bar of 0.40 and 0.38 for predicting no change", "work of separation": "an error in a change of 1.04 J/m², against a bar of 0.45 and 0.54 for predicting no change"}}, "warnings": ["Nothing tests whether the two crystals would react, or whether this interface could be grown. Other faces, endings or oxygen contents can give very different values."], "caution": "Some of these results are doubtful; see the notes after them.", "substrate": {"formula": "Al2O3", "space_group": "R-3c", "lattice_lengths_A": [4.749, 4.749, 12.952], "face": "(01-12)", "cells_in_the_ending": 1, "outer_planes_before_relaxing": "O₂, Al₂ at 0.4 Å, O₂ at 1.1 Å, Al₂ at 1.8 Å", "hse06_gap_eV": 8.2, "spin_orbit_coupling_included": false, "bare_ionisation_energy_eV": 8.26, "bare_electron_affinity_eV": 0.06}, "film": {"formula": "Ag", "space_group": "Fm-3m", "lattice_lengths_A": [4.083, 4.083, 4.083], "face": "(111)", "cells_in_the_ending": 1, "outer_planes_before_relaxing": "Ag, Ag at 2.4 Å", "bare_work_function_eV": 4.48}, "fit": "10 cells of Ag(111) on 3 of Al₂O₃(01-12), with [1-21] along [01-1-1], in 72.9 Å² and 200 atoms; the film is strained by +2.3% and −1.3% in the plane and −0.2% along its normal", "values": {"electron_barrier_eV": 3.91, "hole_barrier_eV": 4.28, "work_of_separation_J_per_m2": 0.87, "shortest_distance_across_A": 2.38, "interface_dipole_eV": 0.5}, "standard_errors": {}, "definitions": {"electron_barrier_eV": "The substrate's conduction edge less the Fermi level.", "hole_barrier_eV": "The Fermi level less the substrate's valence edge.", "work_of_separation_J_per_m2": "The energy to part the interface into two relaxed slabs, with the film still strained.", "shortest_distance_across_A": "The shortest distance between an atom of the substrate and one of the film.", "interface_dipole_eV": "How far joining raises the film's levels against the substrate's, from where a common vacuum level puts them."}, "search": ["the learned potential PET-MAD, with D3's dispersion, relaxed 32 placings, and has a work of separation of 0.92 J/m² for this one", "Al₂O₃ ends, before relaxing and in one cell of its face, in O₂, Al₂ at 0.4 Å, O₂ at 1.1 Å, Al₂ at 1.8 Å"], "other_endings": [], "bonding": "shortest distance across 2.38 Å (Ag–O, the film's atom first); contacts within 1.17 times their covalent radii and 0.7 Å of both atoms' shortest: Ag–O 4.1 per nm² at 2.38–2.46 Å, Ag–Al 8.2 per nm² at 2.89–3.03 Å", "structure": {"cell_A": [[0.0, 5.115, 0.0], [-14.247, 0.0, 0.0], [0.0, 0.0, 40.96]], "symbols": "O O Al Al O O Al Al O O O O Al Al O O Al Al O O O O Al Al O O Al Al O O O O Al Al O O Al Al O O O O Al Al O O Al Al O O O O Al Al O O Al Al O O O O Al Al O O Al Al O O O O Al Al O O Al Al O O O O Al Al O O Al Al O O O O Al Al O O Al Al O O O O Al Al O O Al Al O O O O Al Al O O Al Al O O O O Al Al O O Al Al O O O O Al Al O O Al Al O O O O Al Al O O Al Al O O Ag Ag Ag Ag Ag Ag Ag Ag Ag Ag Ag Ag Ag Ag Ag Ag Ag Ag Ag Ag Ag Ag Ag Ag Ag Ag Ag Ag Ag Ag Ag Ag Ag Ag Ag Ag Ag Ag Ag Ag Ag Ag Ag Ag Ag Ag Ag Ag Ag Ag", "substrate_atoms": 150, "positions_from_the_learned_potential_A": [[-6.36, 1.02, 6.66], [-5.51, 3.57, 6.66], [-4.88, 0.12, 7.07], [-6.99, 2.68, 7.07], [-8.05, 4.15, 7.58], [-8.57, 1.6, 7.58], [-7.14, 0.47, 8.35], [-9.48, 3.03, 8.35], [-5.48, 4.85, 8.8], [-6.39, 2.29, 8.8], [-8.76, 3.12, 10.08], [-7.86, 0.56, 10.08], [-7.12, 2.35, 10.46], [-4.75, 4.91, 10.46], [-5.67, 1.23, 11.17], [-6.2, 3.79, 11.17], [-9.5, 2.68, 11.88], [-7.12, 0.12, 11.88], [-7.85, 1.91, 12.23], [-8.77, 4.47, 12.23], [-6.4, 0.21, 13.58], [-5.48, 2.76, 13.58], [-4.75, 4.55, 13.94], [-7.12, 2.0, 13.94], [-8.04, 3.44, 14.64], [-8.58, 0.88, 14.64], [-7.12, 4.88, 15.35], [-9.5, 2.32, 15.35], [-5.48, 4.11, 15.71], [-6.4, 1.56, 15.71], [-8.77, 2.41, 17.05], [-7.85, 4.97, 17.05], [-7.12, 1.64, 17.41], [-4.75, 4.2, 17.41], [-5.67, 0.53, 18.11], [-6.21, 3.09, 18.11], [-9.5, 1.97, 18.82], [-7.13, 4.53, 18.81], [-7.85, 1.2, 19.2], [-8.77, 3.76, 19.2], [-6.4, 4.59, 20.49], [-5.47, 2.03, 20.49], [-4.75, 3.85, 20.9], [-7.12, 1.29, 20.91], [-8.05, 2.72, 21.68], [-8.56, 0.16, 21.68], [-7.04, 4.2, 22.26], [-9.56, 1.64, 22.27], [-5.51, 3.32, 22.61], [-6.33, 0.76, 22.6], [-1.61, 1.02, 6.66], [-0.77, 3.57, 6.66], [-0.13, 0.12, 7.07], [-2.24, 2.68, 7.07], [-3.3, 4.15, 7.58], [-3.82, 1.6, 7.58], [-2.39, 0.47, 8.35], [-4.73, 3.03, 8.35], [-0.73, 4.85, 8.8], [-1.64, 2.29, 8.8], [-4.01, 3.12, 10.08], [-3.11, 0.56, 10.08], [-2.37, 2.35, 10.46], [-0.0, 4.91, 10.46], [-0.92, 1.23, 11.17], [-1.45, 3.79, 11.17], [-4.75, 2.68, 11.88], [-2.37, 0.12, 11.88], [-3.1, 1.91, 12.23], [-4.02, 4.47, 12.23], [-1.65, 0.21, 13.58], [-0.73, 2.76, 13.58], [-0.0, 4.55, 13.94], [-2.37, 2.0, 13.94], [-3.29, 3.44, 14.64], [-3.83, 0.88, 14.64], [-2.37, 4.88, 15.35], [-4.75, 2.32, 15.35], [-0.73, 4.11, 15.71], [-1.65, 1.56, 15.71], [-4.02, 2.41, 17.05], [-3.1, 4.97, 17.05], [-2.37, 1.64, 17.41], [-0.0, 4.2, 17.41], [-0.92, 0.53, 18.11], [-1.45, 3.08, 18.11], [-4.75, 1.97, 18.81], [-2.38, 4.53, 18.81], [-3.1, 1.21, 19.19], [-4.02, 3.76, 19.19], [-1.65, 4.59, 20.49], [-0.72, 2.03, 20.49], [-0.01, 3.85, 20.91], [-2.37, 1.29, 20.9], [-3.31, 2.72, 21.66], [-3.82, 0.16, 21.66], [-2.31, 4.2, 22.24], [-4.81, 1.64, 22.24], [-0.79, 3.32, 22.6], [-1.62, 0.76, 22.61], [-11.11, 1.02, 6.66], [-10.26, 3.57, 6.66], [-9.63, 0.12, 7.07], [-11.74, 2.68, 7.07], [-12.8, 4.15, 7.58], [-13.32, 1.6, 7.58], [-11.89, 0.47, 8.35], [-14.23, 3.03, 8.35], [-10.23, 4.85, 8.8], [-11.14, 2.29, 8.8], [-13.51, 3.12, 10.08], [-12.61, 0.56, 10.08], [-11.87, 2.35, 10.46], [-9.5, 4.91, 10.46], [-10.42, 1.23, 11.17], [-10.95, 3.79, 11.17], [-14.25, 2.68, 11.88], [-11.87, 0.12, 11.88], [-12.6, 1.91, 12.23], [-13.52, 4.47, 12.23], [-11.15, 0.21, 13.58], [-10.23, 2.76, 13.58], [-9.5, 4.55, 13.94], [-11.87, 2.0, 13.94], [-12.79, 3.44, 14.64], [-13.33, 0.88, 14.64], [-11.87, 4.88, 15.35], [-14.25, 2.32, 15.35], [-10.23, 4.11, 15.71], [-11.15, 1.56, 15.71], [-13.52, 2.41, 17.05], [-12.6, 4.97, 17.05], [-11.87, 1.64, 17.41], [-9.5, 4.2, 17.41], [-10.42, 0.53, 18.11], [-10.95, 3.08, 18.11], [-14.24, 1.97, 18.81], [-11.87, 4.53, 18.82], [-12.6, 1.2, 19.2], [-13.52, 3.76, 19.2], [-11.15, 4.58, 20.5], [-10.22, 2.03, 20.5], [-9.5, 3.84, 20.91], [-11.87, 1.29, 20.91], [-12.81, 2.71, 21.68], [-13.32, 0.16, 21.68], [-11.81, 4.19, 22.27], [-0.08, 1.64, 22.26], [-10.27, 3.32, 22.6], [-11.1, 0.76, 22.6], [-5.73, 4.38, 34.3], [-5.73, 0.93, 31.95], [-7.16, 0.04, 29.62], [-5.72, 4.26, 27.28], [-5.74, 0.82, 24.97], [-8.58, 4.38, 34.3], [-8.58, 0.93, 31.95], [-10.01, 0.04, 29.62], [-8.59, 4.26, 27.3], [-8.58, 0.82, 24.97], [-7.16, 1.82, 34.3], [-7.16, 3.49, 31.95], [-8.58, 2.6, 29.62], [-7.14, 1.7, 27.31], [-7.2, 3.37, 25.01], [-11.43, 4.38, 34.3], [-11.43, 0.93, 31.95], [-12.86, 0.04, 29.62], [-11.42, 4.28, 27.27], [-11.45, 0.82, 24.95], [-10.01, 1.82, 34.3], [-10.01, 3.49, 31.95], [-11.43, 2.6, 29.62], [-10.01, 1.72, 27.27], [-9.99, 3.38, 24.95], [-0.03, 4.38, 34.3], [-0.03, 0.93, 31.95], [-1.46, 0.04, 29.62], [-0.04, 4.25, 27.31], [-14.24, 0.81, 25.01], [-12.86, 1.82, 34.3], [-12.86, 3.49, 31.95], [-0.04, 2.6, 29.62], [-12.85, 1.71, 27.3], [-12.85, 3.38, 24.97], [-2.88, 4.38, 34.3], [-2.88, 0.93, 31.95], [-4.31, 0.04, 29.62], [-2.89, 4.27, 27.23], [-2.9, 0.83, 24.85], [-1.46, 1.82, 34.3], [-1.46, 3.49, 31.95], [-2.88, 2.6, 29.62], [-1.47, 1.7, 27.28], [-1.45, 3.37, 24.97], [-4.31, 1.82, 34.3], [-4.31, 3.49, 31.95], [-5.73, 2.6, 29.62], [-4.3, 1.72, 27.23], [-4.29, 3.39, 24.85]], "relaxed_positions_A": [[-6.36, 1.02, 6.66], [-5.51, 3.57, 6.66], [-4.88, 0.12, 7.07], [-6.99, 2.68, 7.07], [-8.05, 4.15, 7.58], [-8.57, 1.6, 7.58], [-7.14, 0.47, 8.35], [-9.48, 3.03, 8.35], [-5.48, 4.85, 8.8], [-6.39, 2.29, 8.8], [-8.76, 3.12, 10.08], [-7.86, 0.56, 10.08], [-7.12, 2.35, 10.46], [-4.75, 4.91, 10.46], [-5.67, 1.23, 11.17], [-6.2, 3.79, 11.17], [-9.5, 2.68, 11.88], [-7.12, 0.12, 11.88], [-7.85, 1.91, 12.23], [-8.77, 4.47, 12.23], [-6.4, 0.21, 13.58], [-5.48, 2.76, 13.58], [-4.75, 4.55, 13.94], [-7.12, 2.0, 13.94], [-8.04, 3.44, 14.64], [-8.58, 0.88, 14.64], [-7.12, 4.88, 15.35], [-9.5, 2.32, 15.35], [-5.48, 4.11, 15.71], [-6.4, 1.56, 15.71], [-8.77, 2.41, 17.05], [-7.85, 4.97, 17.05], [-7.12, 1.64, 17.41], [-4.75, 4.2, 17.41], [-5.67, 0.53, 18.1], [-6.2, 3.09, 18.1], [-9.5, 1.97, 18.82], [-7.13, 4.53, 18.82], [-7.85, 1.2, 19.2], [-8.77, 3.76, 19.2], [-6.4, 4.59, 20.49], [-5.48, 2.03, 20.49], [-4.75, 3.84, 20.9], [-7.12, 1.28, 20.91], [-8.05, 2.72, 21.68], [-8.56, 0.16, 21.68], [-7.04, 4.2, 22.27], [-9.57, 1.64, 22.26], [-5.5, 3.32, 22.61], [-6.33, 0.77, 22.6], [-1.61, 1.02, 6.66], [-0.77, 3.57, 6.66], [-0.13, 0.12, 7.07], [-2.24, 2.68, 7.07], [-3.3, 4.15, 7.58], [-3.82, 1.6, 7.58], [-2.39, 0.47, 8.35], [-4.73, 3.03, 8.35], [-0.73, 4.85, 8.8], [-1.64, 2.29, 8.8], [-4.01, 3.12, 10.08], [-3.11, 0.56, 10.08], [-2.37, 2.35, 10.46], [-0.0, 4.91, 10.46], [-0.92, 1.23, 11.17], [-1.45, 3.79, 11.17], [-4.75, 2.68, 11.88], [-2.37, 0.12, 11.88], [-3.1, 1.91, 12.23], [-4.02, 4.47, 12.23], [-1.65, 0.21, 13.58], [-0.73, 2.76, 13.58], [0.0, 4.55, 13.94], [-2.37, 2.0, 13.94], [-3.29, 3.44, 14.64], [-3.83, 0.88, 14.64], [-2.37, 4.88, 15.35], [-4.75, 2.32, 15.35], [-0.73, 4.11, 15.71], [-1.65, 1.56, 15.71], [-4.02, 2.41, 17.05], [-3.1, 4.97, 17.05], [-2.37, 1.64, 17.41], [0.0, 4.2, 17.41], [-0.92, 0.53, 18.1], [-1.45, 3.08, 18.1], [-4.75, 1.97, 18.81], [-2.38, 4.53, 18.81], [-3.1, 1.2, 19.19], [-4.02, 3.76, 19.19], [-1.65, 4.59, 20.49], [-0.72, 2.03, 20.49], [-0.0, 3.84, 20.91], [-2.37, 1.29, 20.9], [-3.3, 2.72, 21.66], [-3.82, 0.16, 21.66], [-2.3, 4.2, 22.24], [-4.82, 1.64, 22.24], [-0.79, 3.32, 22.61], [-1.62, 0.77, 22.61], [-11.11, 1.02, 6.66], [-10.26, 3.57, 6.66], [-9.63, 0.12, 7.07], [-11.74, 2.68, 7.07], [-12.8, 4.15, 7.58], [-13.32, 1.6, 7.58], [-11.89, 0.47, 8.35], [-14.23, 3.03, 8.35], [-10.23, 4.85, 8.8], [-11.14, 2.29, 8.8], [-13.51, 3.12, 10.08], [-12.61, 0.56, 10.08], [-11.87, 2.35, 10.46], [-9.5, 4.91, 10.46], [-10.42, 1.23, 11.17], [-10.95, 3.79, 11.17], [-14.25, 2.68, 11.88], [-11.87, 0.12, 11.88], [-12.6, 1.91, 12.23], [-13.52, 4.47, 12.23], [-11.15, 0.21, 13.58], [-10.23, 2.76, 13.58], [-9.5, 4.55, 13.94], [-11.87, 2.0, 13.94], [-12.79, 3.44, 14.64], [-13.33, 0.88, 14.64], [-11.87, 4.88, 15.35], [-14.25, 2.32, 15.35], [-10.23, 4.11, 15.71], [-11.15, 1.56, 15.71], [-13.52, 2.41, 17.05], [-12.6, 4.97, 17.05], [-11.87, 1.64, 17.41], [-9.5, 4.2, 17.41], [-10.42, 0.53, 18.1], [-10.95, 3.08, 18.1], [-14.25, 1.97, 18.82], [-11.87, 4.52, 18.82], [-12.6, 1.2, 19.2], [-13.52, 3.76, 19.2], [-11.15, 4.58, 20.49], [-10.22, 2.03, 20.49], [-9.5, 3.84, 20.91], [-11.88, 1.28, 20.91], [-12.81, 2.72, 21.68], [-13.32, 0.16, 21.68], [-11.8, 4.2, 22.26], [-0.09, 1.64, 22.27], [-10.27, 3.32, 22.6], [-11.1, 0.76, 22.6], [-5.73, 4.36, 34.3], [-5.73, 0.92, 31.95], [-7.16, 0.02, 29.62], [-5.72, 4.25, 27.29], [-5.74, 0.82, 24.99], [-8.58, 4.36, 34.3], [-8.58, 0.92, 31.95], [-10.01, 0.02, 29.62], [-8.59, 4.26, 27.31], [-8.57, 0.82, 24.98], [-7.15, 1.8, 34.3], [-7.15, 3.47, 31.95], [-8.58, 2.58, 29.62], [-7.14, 1.69, 27.32], [-7.19, 3.37, 25.03], [-11.43, 4.36, 34.3], [-11.43, 0.92, 31.95], [-12.85, 0.02, 29.62], [-11.43, 4.27, 27.27], [-11.45, 0.83, 24.95], [-10.0, 1.8, 34.3], [-10.0, 3.47, 31.95], [-11.43, 2.58, 29.62], [-10.01, 1.71, 27.27], [-9.98, 3.39, 24.96], [-0.03, 4.36, 34.3], [-0.03, 0.92, 31.95], [-1.46, 0.02, 29.62], [-0.04, 4.24, 27.32], [-14.24, 0.81, 25.03], [-12.85, 1.8, 34.3], [-12.85, 3.47, 31.95], [-0.03, 2.58, 29.62], [-12.85, 1.7, 27.31], [-12.86, 3.37, 24.98], [-2.88, 4.36, 34.3], [-2.88, 0.92, 31.95], [-4.31, 0.02, 29.62], [-2.89, 4.27, 27.24], [-2.89, 0.84, 24.87], [-1.46, 1.8, 34.3], [-1.46, 3.47, 31.95], [-2.88, 2.58, 29.62], [-1.47, 1.69, 27.29], [-1.45, 3.37, 24.99], [-4.31, 1.8, 34.3], [-4.31, 3.47, 31.95], [-5.73, 2.58, 29.62], [-4.3, 1.72, 27.24], [-4.29, 3.4, 24.87]], "largest_force_eV_per_A": 0.055}, "notes_on_the_results": {"known_limit": "Against measurements of liquid metals on crystals with a gap, this method's works of separation did worse than predicting no change. They are those of ideal, clean faces, and can be many times the measured ones, above all on diamond, SiC and nitrides. Our DFT code often warns that a k-mesh, which is shifted off Γ, lacks the crystal's symmetry. For 107 bulk crystals with that warning, the HSE06 gaps were within 0.1 eV of VASP's. Its effect on the slabs is untested. "}, "run_times": ["structure search with the learned potential PET-MAD and D3 (200 atoms): 412 s on 16 vCPUs (Intel Xeon).", "r²SCAN+rVV10 potentials and edges of a bulk crystal in our DFT code (10 atoms): 8 s on 16 vCPUs (AMD EPYC).", "HSE06 band edges of a bulk crystal in our DFT code (10 atoms): 20 s on 16 vCPUs (Intel Xeon).", "r²SCAN+rVV10 relaxation of a slab in our DFT code, 3 runs (50 to 200 atoms): 54 to 337 s each on 16 vCPUs (AMD EPYC).", "r²SCAN+rVV10 single point of a slab in our DFT code, 3 runs (50 to 200 atoms): 40 to 258 s each on 16 vCPUs (AMD EPYC, Intel Xeon)."]}